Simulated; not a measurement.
{"subject": "The ideal tensile strength of the Σ5 (210)[001] symmetric tilt boundary of Cu (fcc), with O as an interstitial", "series": ["Tensile strength of the Σ5 (210)[001] symmetric tilt boundary of Cu (fcc) with guests, at 7.0 atoms per nm²", "Tensile strength of grain boundaries of Cu (fcc) with O"], "method": "Plane-wave PAW DFT in VASP 6.6.1 (our patched build, which its runs name), at 0 K, without vibrations or spin–orbit coupling. A periodic bicrystal is stretched along its boundaries' normal, with its width held at the bulk's and no shear strain, and its atoms are relaxed at each step. The strength is the highest normal stress on that path. r²SCAN, PBEsol and RPBE each have a path of their own, on their own lattice and with their own random shaking. The cell is too small for a crack or a dislocation to start locally, so this is an ideal strength, far above a real one. The cell has 30 sites, is 3.6 Å across at its narrowest, and has two equivalent boundaries about 12 Å apart. Their starting form was proposed by a search on potentials, relaxed by DFT in our DFT code, and scaled to VASP's lattice. Strains count from that clean cell's height. Each boundary has one O atom for every 0.14 nm², started at the site that was lowest for it in a wider cell, though another may be lower at this coverage. Whether so much would gather there isn't tested. A large guest's path starts compressed, and that of a small one on a site may start stretched. The clean boundary is pulled in the same cell, which may be wider than its smallest repeat, and so weaker. The steps are of 3% strain, until the stress has fallen by a fifth, or for three steps after its highest. A bicrystal goes on past such a fall while it has slid more than it has opened, and for up to six steps after its highest while its stress is rising again. Two more, of 1.5% and 0.75%, then start from the highest point so far, and from any earlier peak that it fell a fifth from. Each step's start is shaken by 0.02 Å, and relaxed without symmetry, by an optimiser of ours, to 0.008 eV/Å, or until its stress is 30% under the highest. So a stress that is marked as not fully relaxed shows only where we stopped, and might have fallen to nothing. No test for saddles follows, and the highest point usually lies slightly past an instability. The datasets are Cu and O, the cutoff is 520 eV, and the Gaussian smearing is 0.15 eV. The bicrystal's mesh is 9×7×1. Stresses are corrected for the basis's own (Pulay) stress, which was found from the bulk's energies, and is +0.1 GPa in r²SCAN. The k-points that are listed for the lattice's runs are counted before the crystal's symmetry reduced them. The paths have no spin.", "known_errors": "In our tests, other shaking and a finer k-mesh changed 15 strengths of six boundaries by a median 2%, but one by over 10% (Cu with Bi), and moved Cu's stresses before the peak by up to 9% of its strength, and Al's by about 5%. Merely rerunning an Ir boundary that rearranges changed its strength by up to 12%. Doubling the cell's narrow side lowered the strength of Mo's Σ5 (310) by 11%, and made the Σ3 (111) of Mo and W give way sooner too, but didn't change that of NiAl's Σ5 (310). A second code, our DFT code, with the unstretched cell's height and shear relaxed, gave seven r²SCAN strengths from 5% lower to 0.5% higher. ", "lab_check": "This sort passed its lab check, of the sign of a guest's effect in metals, but with no margin. By the median of two or three boundaries, r²SCAN had the right sign for 36 of 37 pairs of guest and metal that mechanical tests find embrittled, and for 4 of 6 that they find strengthened. Three of those six changes are within 2% of zero, and it wrongly has Th weaken Ir by about 30%. Two more pairs had too few values. Most of the measurements are loose, and the strengths' sizes are unchecked.", "doubts": ["Some of these results are doubtful; see the notes after them."], "the_clean_boundary": {"strain_percent_and_stress_GPa": {"r²SCAN": [[0.0, 0.1], [3.0, 5.1], [6.0, 9.4], [9.0, 12.8], [12.0, 15.6], [15.0, 17.8], [18.0, 19.5], [18.75, 12.2, "not fully relaxed"], [19.5, 12.2, "not fully relaxed"], [21.0, 13.0, "not fully relaxed"]], "PBEsol": [[0.0, 0.3], [3.0, 5.4], [6.0, 9.8], [9.0, 13.4], [12.0, 16.2], [15.0, 18.5], [18.0, 20.3], [21.0, 21.4], [21.75, 13.9, "not fully relaxed"], [22.5, 15.0, "not fully relaxed"], [24.0, 14.7, "not fully relaxed"]], "RPBE": [[0.0, -0.1], [3.0, 3.8], [6.0, 7.2], [9.0, 9.7], [12.0, 11.8], [15.0, 13.5], [18.0, 14.9], [18.75, 10.4, "not fully relaxed"], [19.5, 9.7, "not fully relaxed"], [21.0, 10.0, "not fully relaxed"]]}, "strength_GPa": {"r²SCAN": 19.5, "PBEsol": 21.4, "RPBE": 14.9}, "r²SCAN_at_the_highest_stress": {"mean_sideways_stress_GPa": 13.4, "shear_stress_on_the_plane_GPa": 0.0}, "r²SCAN_structures": {"most_stretched_bond": {"atoms": "Cu–Cu", "length_A": {"at_0_percent": 2.66, "at_the_highest_stress": 3.3}, "its_nearer_atom_from_a_boundary_A": 0.0}, "roomiest_hole": {"at_0_percent": {"radius_to_the_nearest_nucleus_A": 2.0, "that_atom's_first_distance_from_a_boundary_A": 2}, "at_the_highest_stress": {"radius_to_the_nearest_nucleus_A": 2.3, "that_atom's_first_distance_from_a_boundary_A": 0}, "at_21_percent_not_fully_relaxed": {"radius_to_the_nearest_nucleus_A": 2.9, "that_atom's_first_distance_from_a_boundary_A": 0}}, "largest_sideways_slip_between_neighbours_A": {"at_the_highest_stress": 0.1, "at_21_percent_not_fully_relaxed": 1.3}}}, "the_boundary_with_O": {"strain_percent_and_stress_GPa": {"r²SCAN": [[0.0, -5.9], [3.0, 0.8], [6.0, 0.6], [9.0, 5.8], [12.0, 9.8], [13.5, 11.4], [14.25, 12.0], [15.0, 6.6, "not fully relaxed"], [18.0, 10.0], [21.0, 9.6], [24.0, 11.9], [27.0, 13.8], [30.0, 15.4], [30.75, 9.8, "not fully relaxed"], [31.5, 9.9, "not fully relaxed"], [33.0, 10.5, "not fully relaxed"]], "PBEsol": [[0.0, -5.8], [3.0, 1.2], [6.0, 6.6], [9.0, 6.1], [12.0, 10.3], [13.5, 12.0], [14.25, 12.7], [15.0, 6.8, "not fully relaxed"], [18.0, 10.3], [21.0, 13.2], [24.0, 12.4], [27.0, 14.3], [28.5, 15.1], [29.25, 15.5], [30.0, 9.6, "not fully relaxed"]], "RPBE": [[0.0, -4.5], [3.0, 0.6], [6.0, 0.5], [9.0, 4.4], [12.0, 7.3], [12.75, 4.7, "not fully relaxed"], [13.5, 4.5, "not fully relaxed"], [15.0, 5.0, "not fully relaxed"], [18.0, 7.4], [21.0, 7.0], [24.0, 8.8], [27.0, 10.3], [27.75, 10.6], [28.5, 6.7, "not fully relaxed"], [30.0, 6.0, "not fully relaxed"]]}, "last_stress_before_it_first_gave_way_GPa": {"r²SCAN": 0.8, "PBEsol": 6.6, "RPBE": 0.6}, "strength_GPa": {"r²SCAN": 15.4, "PBEsol": 15.5, "RPBE": 10.6}, "r²SCAN_at_the_highest_stress": {"mean_sideways_stress_GPa": 8.9, "shear_stress_on_the_plane_GPa": 0.0}, "r²SCAN_structures": {"most_stretched_bond": {"atoms": "Cu–Cu", "length_A": {"at_0_percent": 2.71, "at_the_highest_stress": 5.97}, "its_nearer_atom_from_a_boundary_A": 0.0}, "roomiest_hole": {"at_0_percent": {"radius_to_the_nearest_nucleus_A": 1.8, "that_atom's_first_distance_from_a_boundary_A": 1}, "at_the_highest_stress": {"radius_to_the_nearest_nucleus_A": 2.4, "that_atom's_first_distance_from_a_boundary_A": 0}, "at_33_percent_not_fully_relaxed": {"radius_to_the_nearest_nucleus_A": 2.9, "that_atom's_first_distance_from_a_boundary_A": 1}}, "largest_sideways_slip_between_neighbours_A": {"at_the_highest_stress": 2.1, "at_33_percent_not_fully_relaxed": 2.2}}}, "result": {"strength_GPa": {"r²SCAN": 15.4, "PBEsol": 15.5, "RPBE": 10.6}, "change_from_the_clean_boundary_percent": {"r²SCAN": -21.3, "PBEsol": -27.5, "RPBE": -28.4}, "agreement": "The methods span 31% of the highest strength. In r²SCAN, PBEsol and RPBE it's weaker than the clean boundary. In r²SCAN, PBEsol and RPBE a boundary rearranged before its highest stress, so that comparison is less sure."}, "structure": {"about": "The bicrystal at its highest stress, relaxed in r²SCAN, in Cartesian Å. Its boundaries began near 0.5 and 0.0 of its height.", "cell": [[3.582, 0.0, 0.0], [-1.791, 4.005, 0.0], [0.0, 0.0, 32.152]], "atoms": ["Cu -1.79 4.26 1.16", "Cu 0.00 2.72 2.32", "Cu 1.80 1.11 3.03", "Cu -1.79 3.56 3.91", "Cu 0.01 1.95 4.85", "Cu 0.01 4.38 5.72", "Cu -1.78 2.80 6.58", "Cu 0.01 1.21 7.50", "Cu 0.01 3.63 8.36", "Cu 1.80 2.05 9.23", "Cu 0.01 0.45 10.17", "Cu 0.01 2.90 11.05", "Cu 1.80 1.29 11.77", "Cu -1.78 3.75 12.91", "Cu 0.01 3.94 15.07", "Cu 3.59 -0.25 17.24", "Cu 1.80 1.30 18.39", "Cu 0.01 2.91 19.10", "Cu 3.59 0.46 19.98", "Cu 1.80 2.06 20.92", "Cu 1.79 -0.37 21.79", "Cu 3.58 1.22 22.65", "Cu 1.79 2.80 23.57", "Cu 1.79 0.38 24.43", "Cu 0.00 1.96 25.31", "Cu 1.79 3.56 26.24", "Cu 1.79 1.11 27.12", "Cu 0.00 2.72 27.84", "Cu 3.58 0.26 28.99", "Cu 1.79 0.07 31.15", "O 1.80 3.77 15.09", "O 0.00 0.24 31.15"]}, "notes_on_the_results": {"doubts": ["In r²SCAN, PBEsol and RPBE, the boundary with O has a step that didn't converge, so its highest stress is less sure.", "In r²SCAN, PBEsol and RPBE, the boundary with O gave way in part before its highest stress, so that is a rearranged structure's, and may depend much on the steps and the shaking."]}, "run_times": ["r²SCAN stresses of the perfect crystal, for its lattice, in VASP (1 atoms): 134 s on 16 vCPUs (AMD EPYC).", "PBEsol stresses of the perfect crystal, for its lattice, in VASP (1 atoms): 50 s on 16 vCPUs (AMD EPYC).", "RPBE stresses of the perfect crystal, for its lattice, in VASP (1 atoms): 94 s on 16 vCPUs (AMD EPYC).", "r²SCAN relaxation in VASP, 26 runs (30 to 32 atoms): 1,145 to 9,153 s each on 32 vCPUs (AMD EPYC, Intel Xeon).", "PBEsol relaxation in VASP, 26 runs (30 to 32 atoms): 492 to 3,568 s each on 32 vCPUs (AMD EPYC, Intel Xeon).", "RPBE relaxation in VASP, 25 runs (30 to 32 atoms): 512 to 4,620 s each on 32 vCPUs (AMD EPYC, Intel Xeon)."]}